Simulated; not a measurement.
{"material": "R-3 ZnPdF₆(01-12) on P4₂/nmc ZrO₂(001)", "family": "junctions of semiconductors and insulators", "design": {"substrate": "ZrO2 P4_2/nmc", "film": "ZnPdF6", "fit": 1}, "method": "One abrupt interface between two stoichiometric slabs in vacuum, at 0 K, with the film strained to the substrate. Indices are on the axes of each space group's standard setting. Each crystal was relaxed beforehand in r²SCAN+rVV10 in VASP. The learned potential PET-MAD ranked its faces and endings, and with D3 chose the arrangement, and but for magnetic metals and some other magnets set the film's thinning and inner displacements and each slab's far face, which DFT holds as they are. r²SCAN+rVV10 in our DFT code (PAW, 480 eV, dipole correction) relaxed up to 6 Å on each side of the interface, and the same atoms of each slab alone, for up to three pairs of endings. The values are those of the pair with the highest work of separation less the cost of its two cuts, which is the potential's less what the bare slabs gain in DFT. Band edges are those of the unstrained bulk crystals in HSE06, plus any spin–orbit shift from r²SCAN in VASP, lined up by the atoms' potentials in each slab's middle, and followed to the interface along any field there.", "check_against_measurements": {"summary": "The valence offsets were compared with published measurements on 103 pairs, whatever face was measured, and the conduction offsets on 40, many of them derived from measured gaps. They were 0.91 and 0.93 eV off (root mean square). Half of the valence offsets were within 0.38 eV, but 19 missed by over 1 eV, and the worst by 3.9 eV. Sorted afterwards, those with a face that is said to be made neutral by a partly filled plane, or with a warning of a field, did no better than predicting no change, and those with a gap of over 6 eV were about 1.2 eV off. The work and the dipole are unchecked. About a fifth of the library was added after this comparison: most of its magnets, ordered alloys and semimetals, every crystal of over 24 atoms, and those with Pr, Nd or a noble gas.", "properties": {"valence offset": {"bar": "missed, with a mean error in a change of 0.92 eV, against a bar of 0.35 and 1.76 for predicting no change", "least_change_taken_as_resolved": "0.95 eV"}, "conduction offset": {"bar": "missed, with a mean error in a change of 0.70 eV, against a bar of 0.35 and 1.42 for predicting no change", "least_change_taken_as_resolved": "0.95 eV"}}}, "known_limit": "Our DFT code often warns that a k-mesh, which is shifted off Γ, lacks the crystal's symmetry. For 107 bulk crystals with that warning, the HSE06 gaps were within 0.1 eV of VASP's. Its effect on the slabs is untested.", "warnings": ["Nothing tests how far the two crystals would react in time, or whether this interface could be grown. Other faces, endings or oxygen contents can give very different values."], "caution": "Some of these results are doubtful; see the notes after them.", "substrate": {"formula": "ZrO2", "space_group": "P4_2/nmc", "lattice_lengths_A": [3.596, 3.596, 5.201], "face": "(001)", "cells_in_the_ending": 1, "outer_planes_before_relaxing": "O, Zr at 1.0 Å, O at 2.1 Å, O at 2.6 Å", "on_the_relaxed_bare_face": "each element's outermost atom lies at a depth of 0.0 Å for O and 0.9 Å for Zr", "hse06_gap_eV": 5.69, "r2scan_rvv10_gap_without_spin_orbit_coupling_eV": 4.58, "spin_orbit_coupling_included": true, "bare_ionisation_energy_eV": 8.9, "bare_electron_affinity_eV": 3.21}, "film": {"formula": "ZnPdF6", "space_group": "R-3", "lattice_lengths_A": [4.864, 4.864, 13.649], "face": "(01-12)", "cells_in_the_ending": 1, "outer_planes_before_relaxing": "F, F₂ at 1.2 Å, ZnPd at 1.7 Å, F₂ at 2.3 Å (the cut goes through a plane of F₂, and leaves it partly filled, with F)", "on_the_relaxed_bare_face": "each element's outermost atom lies at a depth of 0.0 Å for F, 1.7 Å for Pd and 1.9 Å for Zn", "note": "The lattice lengths are the unstrained crystal's, and the bare levels the strained film's.", "hse06_gap_eV": 3.9, "r2scan_rvv10_gap_without_spin_orbit_coupling_eV": 2.19, "spin_orbit_coupling_included": true, "bare_ionisation_energy_eV": 11.05, "bare_electron_affinity_eV": 7.15}, "fit": "1 cell of ZnPdF₆(01-12) on 2 of ZrO₂(001), with [01-1-1] along [110], in 25.9 Å² and 90 atoms; the film is strained by +4.5% and −4.9% in the plane and +0.6% along its normal", "values": {"valence_offset_eV": -1.35, "conduction_offset_eV": -3.14, "work_of_separation_J_per_m2": 1.13, "shortest_distance_across_A": 1.94, "interface_dipole_eV": 0.79, "alignment": "staggered (type II), with the lower conduction edge in ZnPdF₆ and the higher valence edge in ZrO₂"}, "standard_errors": {}, "definitions": {"valence_offset_eV": "The film's valence edge less the substrate's.", "conduction_offset_eV": "The film's conduction edge less the substrate's.", "work_of_separation_J_per_m2": "The energy to part the interface into two relaxed slabs, with the film still strained.", "shortest_distance_across_A": "The shortest distance between an atom of the substrate and one of the film.", "interface_dipole_eV": "How far joining raises the film's levels against the substrate's, from where a common vacuum level puts them."}, "search": ["the learned potential PET-MAD, with D3's dispersion, relaxed 32 placings, and has a work of separation of 1.26 J/m² for this one", "ZrO₂ ends, before relaxing and in one cell of its face, in O, Zr at 1.0 Å, O at 2.1 Å, O at 2.6 Å", "ZnPdF₆ ends, before relaxing and in one cell of its face, in F, F₂ at 1.2 Å, ZnPd at 1.7 Å, F₂ at 2.3 Å (the cut goes through a plane of F₂, and leaves it partly filled, with F)"], "other_endings": [], "bonding": "shortest distance across 1.94 Å (Zn–O, the film's atom first); contacts within 1.17 times their covalent radii and 0.7 Å of both atoms' shortest: Zn–O 3.9 per nm² at 1.94 Å, F–Zr 11.6 per nm² at 2.33–2.45 Å", "structure": {"cell_A": [[3.596, 3.596, 0.0], [-3.596, 3.596, 0.0], [0.0, 0.0, 53.76]], "symbols": "O Zr O O Zr O O Zr O O Zr O O Zr O O Zr O O Zr O O Zr O O Zr O O Zr O O Zr O O Zr O O Zr O O Zr O F F F Zn Pd F F F F F F Zn Pd F F F F F F Zn Pd F F F F F F Zn Pd F F F F F F Zn Pd F F F F F F Zn Pd F F F", "substrate_atoms": 42, "positions_from_the_learned_potential_A": [[-1.82, 3.6, 7.07], [1.78, 1.8, 8.02], [-0.02, 1.81, 8.96], [-1.81, 3.6, 9.69], [3.58, 3.6, 10.66], [-0.01, 1.8, 11.67], [-1.8, 3.6, 12.27], [1.8, 1.8, 13.28], [-0.0, 1.8, 14.32], [-1.8, 3.6, 14.84], [0.0, 0.0, 15.88], [-0.0, 1.8, 16.92], [-1.8, 3.6, 17.44], [1.8, 1.8, 18.48], [0.02, 2.09, 19.37], [-1.87, 3.63, 20.01], [0.06, 7.12, 21.23], [0.56, 1.85, 21.84], [-1.7, 3.46, 22.65], [-1.74, 5.33, 23.65], [0.1, 2.26, 24.32], [1.78, 3.6, 7.07], [1.78, 5.4, 8.02], [-0.02, 5.4, 8.96], [1.78, 3.6, 9.69], [-0.02, 3.6, 10.66], [-0.01, 5.4, 11.67], [1.8, 3.6, 12.27], [1.8, 5.39, 13.28], [-0.0, 5.39, 14.32], [1.8, 3.6, 14.84], [-0.0, 3.6, 15.88], [-0.0, 5.39, 16.92], [1.8, 3.6, 17.44], [1.8, 5.39, 18.48], [-0.03, 5.41, 19.55], [1.9, 3.81, 20.17], [-0.04, 3.59, 21.01], [0.13, 5.27, 22.21], [2.33, 3.68, 23.04], [-1.82, 1.83, 23.91], [-0.02, 5.12, 24.88], [-2.12, 3.13, 46.69], [0.02, 2.02, 45.52], [1.33, 4.3, 45.53], [1.74, 2.51, 44.78], [-1.78, 2.48, 44.98], [-1.26, 4.26, 44.44], [0.02, 6.55, 44.46], [-1.44, 1.8, 43.16], [1.08, 2.9, 42.99], [-0.35, 5.26, 41.86], [-2.67, 4.01, 41.84], [-2.1, 2.15, 41.3], [1.48, 2.16, 41.26], [2.05, 3.9, 40.71], [-0.28, 2.68, 40.7], [-1.74, 5.06, 39.52], [0.81, 6.14, 39.41], [-0.66, 1.33, 38.22], [0.62, 3.7, 38.22], [1.18, 1.85, 37.66], [1.18, 5.45, 37.66], [-1.86, 3.59, 37.1], [-0.59, 5.97, 37.09], [1.55, 4.75, 35.91], [0.5, 2.24, 35.8], [-0.97, 4.62, 34.61], [-3.29, 3.39, 34.61], [0.87, 5.13, 34.05], [0.87, 1.54, 34.06], [1.43, 3.28, 33.5], [-0.9, 2.06, 33.48], [-2.36, 4.44, 32.31], [0.19, 5.53, 32.2], [2.32, 4.31, 31.01], [-0.0, 3.08, 31.0], [0.56, 1.23, 30.5], [0.55, 4.83, 30.44], [-2.48, 2.99, 29.91], [-1.22, 5.36, 29.89], [0.92, 4.15, 28.66], [-0.16, 1.52, 28.57], [-1.43, 3.96, 27.62], [-0.1, 6.3, 27.45], [0.27, 4.47, 26.73], [0.46, 0.84, 26.92], [1.1, 2.61, 26.57], [2.25, 4.83, 26.15], [-2.28, 3.76, 25.22]], "relaxed_positions_A": [[-1.82, 3.6, 7.07], [1.78, 1.8, 8.02], [-0.02, 1.81, 8.96], [-1.81, 3.6, 9.69], [3.58, 3.6, 10.66], [-0.01, 1.8, 11.67], [-1.8, 3.6, 12.27], [1.8, 1.8, 13.28], [0.0, 1.8, 14.32], [-1.8, 3.6, 14.84], [0.0, 0.0, 15.88], [0.0, 1.8, 16.92], [-1.8, 3.6, 17.44], [1.8, 1.8, 18.48], [0.02, 2.08, 19.41], [-1.86, 3.65, 20.03], [0.06, 7.13, 21.22], [0.52, 1.86, 21.88], [-1.71, 3.48, 22.68], [-1.76, 5.35, 23.65], [0.08, 2.24, 24.39], [1.78, 3.6, 7.07], [1.78, 5.4, 8.02], [-0.02, 5.4, 8.96], [1.78, 3.6, 9.69], [-0.02, 3.6, 10.66], [-0.01, 5.4, 11.67], [1.8, 3.6, 12.27], [1.8, 5.39, 13.28], [0.0, 5.39, 14.32], [1.8, 3.6, 14.84], [0.0, 3.6, 15.88], [0.0, 5.39, 16.92], [1.8, 3.6, 17.44], [1.8, 5.39, 18.48], [-0.03, 5.42, 19.56], [1.9, 3.81, 20.19], [-0.04, 3.6, 21.0], [0.12, 5.29, 22.21], [2.3, 3.68, 23.05], [-1.81, 1.83, 23.89], [-0.02, 5.13, 24.88], [-2.14, 3.13, 46.7], [-0.01, 2.01, 45.54], [1.3, 4.29, 45.54], [1.72, 2.51, 44.8], [-1.8, 2.48, 45.0], [-1.28, 4.25, 44.45], [-0.0, 6.55, 44.48], [-1.46, 1.8, 43.18], [1.05, 2.9, 43.0], [-0.38, 5.26, 41.87], [-2.69, 4.01, 41.86], [-2.13, 2.15, 41.32], [1.46, 2.16, 41.28], [2.02, 3.9, 40.73], [-0.3, 2.68, 40.71], [-1.76, 5.05, 39.54], [0.78, 6.14, 39.43], [-0.68, 1.33, 38.24], [0.59, 3.69, 38.23], [1.15, 1.84, 37.68], [1.15, 5.44, 37.68], [-1.88, 3.59, 37.12], [-0.61, 5.96, 37.11], [1.52, 4.74, 35.93], [0.47, 2.24, 35.82], [-0.99, 4.61, 34.63], [-3.31, 3.38, 34.63], [0.84, 5.13, 34.07], [0.84, 1.54, 34.07], [1.4, 3.28, 33.51], [-0.92, 2.06, 33.5], [-2.38, 4.43, 32.32], [0.16, 5.52, 32.21], [2.3, 4.3, 31.02], [-0.02, 3.07, 31.02], [0.54, 1.23, 30.5], [0.53, 4.82, 30.46], [-2.49, 2.97, 29.94], [-1.23, 5.36, 29.93], [0.89, 4.13, 28.71], [-0.18, 1.47, 28.61], [-1.43, 3.96, 27.67], [-0.08, 6.26, 27.46], [0.24, 4.43, 26.68], [0.46, 0.82, 26.95], [1.09, 2.61, 26.65], [2.27, 4.78, 26.21], [-2.28, 3.77, 25.28]], "largest_force_eV_per_A": 0.067}, "notes_on_the_results": {"warnings": ["ZnPdF₆'s bare levels, and so the dipole, are those of its partly filled plane, and may be far from a real surface's. So may the line-up, where the crystals hardly bond."]}, "run_times": ["structure search with the learned potential PET-MAD and D3 (90 atoms): 237 s on 16 vCPUs (AMD EPYC).", "r²SCAN+rVV10 potentials and edges of a bulk crystal in our DFT code, 2 runs (6 to 8 atoms): 4 to 8 s each on 16 vCPUs (AMD EPYC).", "HSE06 band edges of a bulk crystal in our DFT code, 2 runs (6 to 8 atoms): 6 to 15 s each on 16 vCPUs (AMD EPYC).", "r²SCAN+rVV10 relaxation of a slab in our DFT code, 3 runs (42 to 90 atoms): 34 to 223 s each on 16 vCPUs (AMD EPYC).", "r²SCAN+rVV10 single point of a slab in our DFT code, 3 runs (42 to 90 atoms): 12 to 73 s each on 16 vCPUs (AMD EPYC)."]}